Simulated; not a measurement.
{"material": "P6₃mc CdS(0001)A on R3m MoS₂(0001)", "family": "junctions of semiconductors and insulators", "design": {"substrate": "MoS2 R3m", "film": "CdS", "fit": 1}, "method": "One abrupt interface between two stoichiometric slabs in vacuum, at 0 K, with the film strained to the substrate. Indices are on the axes of each space group's standard setting. Each crystal was relaxed beforehand in r²SCAN+rVV10 in VASP. The learned potential PET-MAD ranked its faces and endings, and with D3 chose the arrangement, and but for magnetic metals and some other magnets set the film's thinning and inner displacements and each slab's far face, which DFT holds as they are. r²SCAN+rVV10 in our DFT code (PAW, 480 eV, dipole correction) relaxed up to 6 Å on each side of the interface, and the same atoms of each slab alone, for up to three pairs of endings. The values are those of the pair with the highest work of separation less the cost of its two cuts, which is the potential's less what the bare slabs gain in DFT. Band edges are those of the unstrained bulk crystals in HSE06, plus any spin–orbit shift from r²SCAN in VASP, lined up by the atoms' potentials in each slab's middle, and followed to the interface along any field there.", "check_against_measurements": {"summary": "The valence offsets were compared with published measurements on 103 pairs, whatever face was measured, and the conduction offsets on 40, many of them derived from measured gaps. They were 0.91 and 0.93 eV off (root mean square). Half of the valence offsets were within 0.38 eV, but 19 missed by over 1 eV, and the worst by 3.9 eV. Sorted afterwards, those with a face that is said to be made neutral by a partly filled plane, or with a warning of a field, did no better than predicting no change, and those with a gap of over 6 eV were about 1.2 eV off. The work and the dipole are unchecked. About a fifth of the library was added after this comparison: most of its magnets, ordered alloys and semimetals, every crystal of over 24 atoms, and those with Pr, Nd or a noble gas.", "properties": {"valence offset": {"bar": "missed, with a mean error in a change of 0.92 eV, against a bar of 0.35 and 1.76 for predicting no change", "least_change_taken_as_resolved": "0.95 eV"}, "conduction offset": {"bar": "missed, with a mean error in a change of 0.70 eV, against a bar of 0.35 and 1.42 for predicting no change", "least_change_taken_as_resolved": "0.95 eV"}}}, "known_limit": "Our DFT code often warns that a k-mesh, which is shifted off Γ, lacks the crystal's symmetry. For 107 bulk crystals with that warning, the HSE06 gaps were within 0.1 eV of VASP's. Its effect on the slabs is untested.", "warnings": ["Nothing tests how far the two crystals would react in time, or whether this interface could be grown. Other faces, endings or oxygen contents can give very different values."], "caution": "Some of these results are doubtful; see the notes after them.", "substrate": {"formula": "MoS2", "space_group": "R3m", "lattice_lengths_A": [3.178, 3.178, 18.608], "face": "(0001)", "cells_in_the_ending": 1, "outer_planes_before_relaxing": "S, Mo at 1.6 Å", "on_the_relaxed_bare_face": "each element's outermost atom lies at a depth of 0.0 Å for S and 1.6 Å for Mo", "hse06_gap_eV": 1.41, "r2scan_rvv10_gap_without_spin_orbit_coupling_eV": 1.02, "spin_orbit_coupling_included": true, "bare_ionisation_energy_eV": 5.74, "bare_electron_affinity_eV": 4.33}, "film": {"formula": "CdS", "space_group": "P6_3mc", "lattice_lengths_A": [4.149, 4.149, 6.761], "face": "(0001)A", "cells_in_the_ending": 4, "outer_planes_before_relaxing": "Cd₃, S₄ at 0.8 Å", "on_the_relaxed_bare_face": "each element's outermost atom lies at a depth of 0.0 Å for Cd and 0.0 Å for S", "note": "The lattice lengths are the unstrained crystal's, and the bare levels the strained film's.", "hse06_gap_eV": 2.19, "r2scan_rvv10_gap_without_spin_orbit_coupling_eV": 1.59, "spin_orbit_coupling_included": true, "bare_ionisation_energy_eV": 6.2, "bare_electron_affinity_eV": 4.01}, "fit": "4 cells of CdS(0001)A on 7 of MoS₂(0001), with [1-210] along [41-50], in 61.2 Å² and 140 atoms; the film is strained by +1.3% and +1.3% in the plane and −1.3% along its normal", "values": {"valence_offset_eV": -0.15, "conduction_offset_eV": 0.63, "work_of_separation_J_per_m2": 0.35, "shortest_distance_across_A": 3.14, "interface_dipole_eV": 0.32, "alignment": "between types I and II, as the two valence edges are nearly level"}, "standard_errors": {"valence_offset_eV": 0.07, "conduction_offset_eV": 0.07, "interface_dipole_eV": 0.07}, "definitions": {"valence_offset_eV": "The film's valence edge less the substrate's.", "conduction_offset_eV": "The film's conduction edge less the substrate's.", "work_of_separation_J_per_m2": "The energy to part the interface into two relaxed slabs, with the film still strained.", "shortest_distance_across_A": "The shortest distance between an atom of the substrate and one of the film.", "interface_dipole_eV": "How far joining raises the film's levels against the substrate's, from where a common vacuum level puts them.", "standard_errors": "Rough allowances for tied endings, a field in a slab, charge in r²SCAN's bands or a semimetal's gap on the k-mesh. They aren't statistical, and leave out the method's own error."}, "search": ["the learned potential PET-MAD, with D3's dispersion, relaxed 32 placings of 2 pairs of endings, and has a work of separation of 0.36 J/m² for this one", "MoS₂ ends, before relaxing and in one cell of its face, in S, Mo at 1.6 Å", "CdS(0001)A is made neutral by a partly filled outer plane, and ends, before relaxing and in 4 cells of its face, in Cd₃, S₄ at 0.8 Å"], "other_endings": ["in the same DFT with CdS ending in S, Cd₄ at 2.5 Å, which ranks 0.30 J/m² behind: valence offset −1.19 eV, conduction offset −0.41 eV, dipole −0.29 eV and work of separation 0.16 J/m², with a bare ionisation energy of 6.64 eV for CdS and S–S nearest across (its joined cell's furthest atom, of S, moved 2.64 Å; less sure, for a field in a slab, a rearranged joined cell and a rearranged bare slab)"], "bonding": "shortest distance across 3.14 Å (Cd–S, the film's atom first); contacts within 1.17 times their covalent radii and 0.7 Å of both atoms' shortest: none", "structure": {"cell_A": [[-1.589, 8.256, 0.0], [-6.355, -5.504, 0.0], [0.0, 0.0, 60.48]], "symbols": "S Mo S S Mo S S Mo S S Mo S S Mo S S Mo S S Mo S S Mo S S Mo S S Mo S S Mo S S Mo S S Mo S S Mo S S Mo S S Mo S S Mo S S Mo S S Mo S S Mo S S Mo S S Mo S S Mo S S Mo S S Mo S S Mo S S Mo S S Mo S Cd S S S S Cd Cd Cd Cd S S S S Cd Cd Cd Cd S S S S Cd Cd Cd Cd S S S S Cd Cd Cd Cd S S S S Cd Cd Cd Cd S S S S Cd Cd Cd Cd S S S S Cd Cd Cd", "substrate_atoms": 84, "positions_from_the_learned_potential_A": [[-3.18, -1.83, 7.33], [-3.18, 0.01, 8.88], [-3.18, -1.82, 10.44], [-4.77, -2.75, 13.47], [-4.77, -0.92, 15.03], [-4.77, -2.75, 16.58], [-4.77, -0.92, 19.68], [-3.18, -1.83, 21.23], [-4.77, -0.92, 22.78], [-3.17, -1.83, 25.8], [-3.18, -0.01, 27.37], [-3.19, -1.84, 28.91], [-4.77, 0.93, 7.33], [-4.77, 2.76, 8.88], [-4.77, 0.93, 10.44], [-6.36, 0.0, 13.47], [-6.36, 1.83, 15.03], [-6.36, 0.0, 16.58], [-6.36, 1.83, 19.68], [-4.77, 0.92, 21.23], [-6.36, 1.83, 22.78], [-4.76, 0.91, 25.81], [-4.76, 2.75, 27.35], [-4.76, 0.92, 28.92], [-1.59, 0.93, 7.33], [-1.59, 2.76, 8.88], [-1.59, 0.93, 10.44], [-3.18, 0.0, 13.47], [-3.18, 1.83, 15.03], [-3.18, 0.0, 16.58], [-3.18, 1.83, 19.68], [-1.59, 0.92, 21.23], [-3.18, 1.83, 22.78], [-1.58, 0.91, 25.82], [-1.58, 2.75, 27.37], [-1.58, 0.91, 28.92], [-3.18, 3.68, 7.33], [-3.18, 5.51, 8.88], [-3.18, 3.68, 10.44], [-4.77, 2.75, 13.47], [-4.77, 4.59, 15.03], [-4.77, 2.75, 16.58], [-4.77, 4.59, 19.68], [-3.18, 3.67, 21.23], [-4.77, 4.59, 22.78], [-3.17, 3.67, 25.8], [-3.18, 5.51, 27.36], [-3.17, 3.68, 28.91], [-6.36, 3.68, 7.33], [-4.77, -2.74, 8.88], [-6.36, 3.68, 10.44], [-0.0, 0.0, 13.47], [-6.36, -3.67, 15.03], [-7.94, 2.75, 16.58], [-6.36, -3.67, 19.68], [-6.36, 3.67, 21.23], [-6.36, -3.67, 22.78], [-6.35, 3.66, 25.8], [-4.76, -2.76, 27.35], [-6.34, 3.67, 28.91], [-6.36, -1.83, 7.33], [-6.36, 0.01, 8.88], [-6.36, -1.82, 10.44], [-1.59, 2.75, 13.47], [-1.59, 4.59, 15.03], [-1.59, 2.75, 16.58], [-1.59, 4.59, 19.68], [-6.36, -1.83, 21.23], [-1.59, 4.59, 22.78], [-6.35, -1.83, 25.81], [-6.35, -0.01, 27.37], [-6.34, -1.84, 28.92], [-1.59, 6.43, 7.33], [-0.0, 0.01, 8.88], [-1.59, 6.43, 10.44], [-3.18, 5.5, 13.47], [-1.59, -0.92, 15.03], [-3.18, 5.5, 16.58], [-1.59, -0.92, 19.68], [-1.59, 6.42, 21.23], [-1.59, -0.92, 22.78], [-1.58, 6.42, 25.81], [-7.93, 2.75, 27.36], [-1.59, 6.42, 28.92], [-1.49, 7.09, 53.15], [-6.32, -0.17, 52.23], [-2.18, -1.6, 52.23], [-3.08, 2.5, 52.41], [-5.49, -4.47, 52.24], [-4.66, -2.09, 51.65], [-2.34, 4.6, 51.33], [-1.62, 0.83, 51.34], [-5.26, 2.08, 51.34], [-4.66, -2.07, 49.04], [-2.28, 4.8, 48.83], [-1.49, 0.68, 48.83], [-5.45, 2.06, 48.83], [-6.25, -0.24, 48.12], [-2.28, -1.61, 48.12], [-3.07, 2.51, 48.12], [-5.45, -4.36, 48.12], [-6.25, -0.24, 45.57], [-2.28, -1.61, 45.57], [-3.07, 2.51, 45.57], [-5.46, -4.37, 45.57], [-4.66, -2.07, 44.79], [-2.28, 4.81, 44.79], [-1.48, 0.68, 44.79], [-5.46, 2.05, 44.79], [-4.66, -2.07, 42.24], [-2.28, 4.81, 42.24], [-1.48, 0.68, 42.24], [-5.46, 2.06, 42.24], [-6.25, -0.24, 41.45], [-2.28, -1.61, 41.45], [-3.07, 2.51, 41.45], [-5.45, -4.36, 41.45], [-6.25, -0.24, 38.9], [-2.28, -1.61, 38.9], [-3.07, 2.51, 38.9], [-5.46, -4.37, 38.9], [-4.66, -2.07, 38.12], [-2.28, 4.81, 38.12], [-1.48, 0.68, 38.12], [-5.46, 2.05, 38.12], [-4.65, -2.07, 35.62], [-2.26, 4.82, 35.57], [-1.47, 0.66, 35.58], [-5.48, 2.05, 35.57], [-6.21, -0.29, 34.73], [-2.31, -1.63, 34.74], [-3.07, 2.51, 34.86], [-5.45, -4.31, 34.74], [-6.14, -0.37, 32.21], [-2.43, -1.65, 32.22], [-3.08, 2.51, 32.28], [-5.41, -4.19, 32.23], [-2.23, 4.93, 32.08], [-1.4, 0.58, 32.04], [-5.61, 2.03, 32.1]], "relaxed_positions_A": [[-3.18, -1.83, 7.33], [-3.18, 0.01, 8.88], [-3.18, -1.82, 10.44], [-4.77, -2.75, 13.47], [-4.77, -0.92, 15.03], [-4.77, -2.75, 16.58], [-4.77, -0.92, 19.68], [-3.18, -1.83, 21.23], [-4.77, -0.92, 22.78], [-3.17, -1.83, 25.8], [-3.18, -0.01, 27.37], [-3.19, -1.84, 28.91], [-4.77, 0.93, 7.33], [-4.77, 2.76, 8.88], [-4.77, 0.93, 10.44], [-6.36, 0.0, 13.47], [-6.36, 1.83, 15.03], [-6.36, 0.0, 16.58], [-6.36, 1.83, 19.68], [-4.77, 0.92, 21.23], [-6.36, 1.83, 22.78], [-4.76, 0.91, 25.81], [-4.76, 2.75, 27.35], [-4.76, 0.92, 28.92], [-1.59, 0.93, 7.33], [-1.59, 2.76, 8.88], [-1.59, 0.93, 10.44], [-3.18, 0.0, 13.47], [-3.18, 1.83, 15.03], [-3.18, 0.0, 16.58], [-3.18, 1.83, 19.68], [-1.59, 0.92, 21.23], [-3.18, 1.83, 22.78], [-1.58, 0.91, 25.82], [-1.58, 2.75, 27.37], [-1.58, 0.91, 28.92], [-3.18, 3.68, 7.33], [-3.18, 5.51, 8.88], [-3.18, 3.68, 10.44], [-4.77, 2.75, 13.47], [-4.77, 4.59, 15.03], [-4.77, 2.75, 16.58], [-4.77, 4.59, 19.68], [-3.18, 3.67, 21.23], [-4.77, 4.59, 22.78], [-3.17, 3.67, 25.8], [-3.18, 5.51, 27.36], [-3.17, 3.68, 28.91], [-6.36, 3.68, 7.33], [-4.77, -2.74, 8.88], [-6.36, 3.68, 10.44], [0.0, 0.0, 13.47], [-6.36, -3.67, 15.03], [-7.94, 2.75, 16.58], [-6.36, -3.67, 19.68], [-6.36, 3.67, 21.23], [-6.36, -3.67, 22.78], [-6.35, 3.66, 25.8], [-4.76, -2.76, 27.35], [-6.34, 3.67, 28.91], [-6.36, -1.83, 7.33], [-6.36, 0.01, 8.88], [-6.36, -1.82, 10.44], [-1.59, 2.75, 13.47], [-1.59, 4.59, 15.03], [-1.59, 2.75, 16.58], [-1.59, 4.59, 19.68], [-6.36, -1.83, 21.23], [-1.59, 4.59, 22.78], [-6.35, -1.83, 25.81], [-6.35, -0.01, 27.37], [-6.34, -1.84, 28.92], [-1.59, 6.43, 7.33], [-0.0, 0.01, 8.88], [-1.59, 6.43, 10.44], [-3.18, 5.5, 13.47], [-1.59, -0.92, 15.03], [-3.18, 5.5, 16.58], [-1.59, -0.92, 19.68], [-1.59, 6.42, 21.23], [-1.59, -0.92, 22.78], [-1.58, 6.42, 25.81], [-7.93, 2.75, 27.36], [-1.59, 6.42, 28.92], [-1.49, 7.09, 53.15], [-6.32, -0.17, 52.23], [-2.18, -1.6, 52.23], [-3.08, 2.5, 52.41], [-5.49, -4.47, 52.24], [-4.66, -2.09, 51.65], [-2.34, 4.6, 51.33], [-1.62, 0.83, 51.34], [-5.26, 2.08, 51.34], [-4.66, -2.07, 49.04], [-2.28, 4.8, 48.83], [-1.49, 0.68, 48.83], [-5.45, 2.06, 48.83], [-6.25, -0.24, 48.12], [-2.28, -1.61, 48.12], [-3.07, 2.51, 48.12], [-5.45, -4.36, 48.12], [-6.25, -0.24, 45.57], [-2.28, -1.61, 45.57], [-3.07, 2.51, 45.57], [-5.46, -4.37, 45.57], [-4.66, -2.07, 44.79], [-2.28, 4.81, 44.79], [-1.48, 0.68, 44.79], [-5.46, 2.05, 44.79], [-4.66, -2.07, 42.24], [-2.28, 4.81, 42.24], [-1.48, 0.68, 42.24], [-5.46, 2.06, 42.24], [-6.25, -0.24, 41.45], [-2.28, -1.61, 41.45], [-3.07, 2.51, 41.45], [-5.45, -4.36, 41.45], [-6.25, -0.24, 38.9], [-2.28, -1.61, 38.9], [-3.07, 2.51, 38.9], [-5.46, -4.37, 38.9], [-4.66, -2.07, 38.12], [-2.28, 4.81, 38.12], [-1.48, 0.68, 38.12], [-5.46, 2.05, 38.12], [-4.65, -2.07, 35.62], [-2.26, 4.82, 35.57], [-1.47, 0.66, 35.58], [-5.48, 2.05, 35.57], [-6.21, -0.29, 34.73], [-2.31, -1.63, 34.74], [-3.07, 2.51, 34.86], [-5.45, -4.31, 34.74], [-6.14, -0.37, 32.21], [-2.43, -1.65, 32.22], [-3.08, 2.51, 32.28], [-5.41, -4.19, 32.23], [-2.23, 4.93, 32.08], [-1.4, 0.58, 32.04], [-5.61, 2.03, 32.1]], "largest_force_eV_per_A": 0.074}, "notes_on_the_results": {"warnings": ["The slab of CdS carries a field, by which its levels are put 0.48 eV higher at the interface than in its middle. The values are less sure for that.", "Alone, the slab of CdS has states deep in its gap, as a face that isn't fully reconstructed does. Its bare levels, the dipole and the work may therefore be far from a real surface's, and so may the line-up where the crystals hardly bond."]}, "run_times": ["structure search with the learned potential PET-MAD and D3 (140 atoms): 290 s on 16 vCPUs (AMD EPYC).", "r²SCAN+rVV10 potentials and edges of a bulk crystal in our DFT code, 2 runs (3 to 4 atoms): 5 to 9 s each on 16 vCPUs (AMD EPYC, Intel Xeon).", "HSE06 band edges of a bulk crystal in our DFT code, 2 runs (3 to 4 atoms): 17 to 23 s each on 16 vCPUs (AMD EPYC, Intel Xeon).", "r²SCAN+rVV10 relaxation of a slab in our DFT code, 6 runs (56 to 140 atoms): 34 to 1,162 s each on 16 vCPUs (Intel Xeon).", "r²SCAN+rVV10 single point of a slab in our DFT code, 5 runs (56 to 140 atoms): 98 to 270 s each on 16 vCPUs (AMD EPYC, Intel Xeon)."]}